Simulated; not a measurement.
{"property": "nucleation of a metal on a surface: a small cluster, flat against heaped", "metal": "W", "atoms": 4, "substrate": "bare RuAl(110)", "series": ["W clusters on bare RuAl(110), by the number of atoms", "Clusters of 4 atoms on bare RuAl(110), by the metal", "Clusters of 4 W atoms, by the substrate"], "slab": "The slab was cut from the bulk crystal, with 4 atomic layers. The lowest 2 are held at the bulk's places. Its cell has 64 atoms. In r²SCAN+rVV10 this slab is slightly lower with weak magnetic moments, which may be an artefact of the functional.", "method": "Plane-wave PAW DFT, with a dipole correction, a 3×3 k-mesh and 0.15 eV of Gaussian smearing, from which the energies are extrapolated to none. PBEsol (cutoff 420 eV) chose the structures. r²SCAN+rVV10 (450 eV) and RPBE (420 eV) relaxed those again wherever they give a value, with no wider search. All are on r²SCAN+rVV10's lattice. In the DFT code each final energy had a search for lower electronic states with collinear spins, which doesn't try every magnetic order. There is no spin–orbit, zero-point or thermal term, and no vibrations were calculated. The free atom is in each method's lowest state, which needn't be the real atom's.", "search": "The learned potentials PET-MAD-S v1.6.0 and PET-OMat-S v1.0.0 (with D3) and a third one relaxed 466 random, grown and altered starts, and any that split or came within 4.3 Å of its periodic image was dropped. PBEsol at 420 eV on a 2×2 k-mesh shifted off Γ began to relax 14 of their low structures, and went on with 7, of which 3 had the full settings. A potential also chose some of the relaxations' steps, but every structure here ends on DFT's own forces (at most 0.06 eV/Å, or 0.08 in the other relaxed methods).", "definitions": "A cluster is heaped if an atom sits on top of others, or stands over 1.2 Å above one and clearly further from the slab, so an upright one counts. Any other is called flat, and can be tilted, puckered or even three-dimensional. Either may be a saddle. One under which a bond of the slab has parted counts apart, as reacted. Reactions, alloying and defects weren't searched for. But for their difference, the energies are of the lower of flat and heaped, and a positive binding is a gain.", "known_errors": "This method missed our own marks against measurements. In r²SCAN+rVV10, dimers' binding on metals had a median error of 47% (0.09 eV; always guessing the measured median gives 34%), too strong in 6 of 14, with the right sign in 10 of 11 changes over 0.1 eV. Lone atoms' binding, nearly all on metals, had a median error of 26% (0.53 eV; always guessing the measured median gives 15%), too strong in 21 of 26, with the right sign in 48 of 62 changes over 0.1 eV. Whether the flat cluster of six is the lower gave the observed wetting in 50 of 59 pairs, and wrongly said 'wets' in 9 and 'does not wet' in 0, while guessing that metals alone are wetted gets 50. No nitride, silica or passivated face was among these. A search of twice the effort from another seed, on 25 random pairs of this sort, ended over 0.1 eV lower for 8 of 129 structures and as much higher for 1 (by at most 1.2 eV, or 11% of that one's binding against free atoms). It found 6 forms that the first hadn't, and missed 3. With a denser mesh (and a metal one layer thicker) or a wider sheet, the binding per atom of 12 clusters of four against free atoms moved by at most 0.09 eV (2%). Heaped less flat moved by at most 0.11 eV (10% of its mean size), but for one case whose new search missed the lowest heap, by 2.0 eV.", "doubts": ["Some of these results are doubtful; see the notes after them."], "energies_eV": {"heaped less flat, for the whole cluster (positive if flat is lower)": {"PBEsol": 1.2, "r²SCAN+rVV10": 1.2, "RPBE": 0.98}, "binding per atom, against lone adatoms": {"PBEsol": 0.26, "r²SCAN+rVV10": 0.29, "RPBE": 0.34}, "binding of the last atom, against a lone adatom": {"PBEsol": 0.6, "r²SCAN+rVV10": 0.58, "RPBE": 0.63}, "energy per atom over the bulk metal": {"PBEsol": 1.69, "r²SCAN+rVV10": 1.81, "RPBE": 1.61}, "binding per atom, against free atoms": {"PBEsol": 7.45, "r²SCAN+rVV10": 6.54, "RPBE": 6.05}, "binding against two clusters, of 2 and 2 atoms": {"PBEsol": 0.59, "r²SCAN+rVV10": 0.54, "RPBE": 0.58}}, "agreement_on_the_sign": {"heaped less flat, for the whole cluster (positive if flat is lower)": "all 3 methods agree", "binding per atom, against lone adatoms": "all 3 methods agree"}, "structures_in_PBEsol": {"surface_cell_ang": [[11.91, 0.0], [-5.95, 8.42]], "flat": {"shape": "planar", "raised_atoms": 0, "distances_between_neighbours_ang": [2.46, 2.47, 2.49, 2.49, 2.86], "each_atom's_nearest_in_the_slab_ang": ["Al 2.55, Ru 2.56, Ru 2.94", "Ru 2.45, Ru 2.55, Al 2.61", "Ru 2.45, Ru 2.55, Al 2.60", "Al 2.56, Ru 2.57"], "heights_over_the_clean_slab's_highest_atom_but_H_ang": [2.07, 1.91, 1.91, 2.08], "largest_move_of_a_slab_atom_but_H_ang": 0.24, "bader_charge_e": -0.15, "atoms'_Hirshfeld_moments_muB": [0.0, 0.0, 0.0, 0.0], "moment_of_the_cell_muB": 0.0, "work_function_eV": 4.19, "binding_within_the_cluster_lifted_off_and_frozen_eV": 15.5, "binding_of_that_frozen_cluster_to_the_slab_eV": 14.31, "distance_to_its_periodic_image_ang": 6.3, "atoms_from_its_middle_ang": ["W -1.03 -0.99 0.08", "W 1.38 -1.47 -0.08", "W -1.38 1.47 -0.08", "W 1.03 0.99 0.09"], "nearest_slab_atoms_ang": ["Ru -0.01 -2.12 -1.99", "Ru 0.03 2.13 -1.98", "Ru -2.99 2.12 -1.95", "Ru 3.00 -2.11 -1.94", "Al -1.53 0.00 -2.23", "Al 1.55 0.02 -2.22", "Ru -2.93 -2.09 -1.88", "Ru 2.94 2.11 -1.88", "Al 1.48 -4.21 -1.93", "Al -1.47 4.22 -1.92"]}, "heaped": {"shape": "three-dimensional", "raised_atoms": 1, "distances_between_neighbours_ang": [2.37, 2.45, 2.45, 2.69, 2.69, 2.89], "each_atom's_nearest_in_the_slab_ang": ["Ru 2.50, Al 2.66, Al 2.66", "Ru 2.42, Ru 2.47, Al 2.69", "Ru 2.42, Ru 2.47, Al 2.69", "Ru 3.90"], "heights_over_the_clean_slab's_highest_atom_but_H_ang": [1.98, 1.87, 1.87, 3.73], "largest_move_of_a_slab_atom_but_H_ang": 0.18, "bader_charge_e": 0.0, "atoms'_Hirshfeld_moments_muB": [0.0, 0.0, 0.0, 0.0], "moment_of_the_cell_muB": 0.0, "work_function_eV": 4.2, "binding_within_the_cluster_lifted_off_and_frozen_eV": 15.62, "binding_of_that_frozen_cluster_to_the_slab_eV": 12.99, "distance_to_its_periodic_image_ang": 7.6, "atoms_from_its_middle_ang": ["W 0.00 1.53 -0.38", "W -1.44 -0.73 -0.49", "W 1.44 -0.73 -0.49", "W 0.00 -0.07 1.37"], "nearest_slab_atoms_ang": ["Ru 0.00 -1.07 -2.40", "Ru -3.02 -1.06 -2.36", "Ru 3.02 -1.06 -2.36", "Ru 0.00 3.09 -2.33", "Al -1.63 1.11 -2.44", "Al 1.63 1.11 -2.44", "Al -1.50 -3.19 -2.31", "Al 1.50 -3.19 -2.32"]}}, "lone_adatom": {"binding_against_the_free_atom_eV": {"PBEsol": 7.19, "r²SCAN+rVV10": 6.25, "RPBE": 5.7}, "in_PBEsol": {"each_atom's_nearest_in_the_slab_ang": ["Ru 2.26, Ru 2.26"], "heights_over_the_clean_slab's_highest_atom_but_H_ang": [1.64], "largest_move_of_a_slab_atom_but_H_ang": 0.13, "bader_charge_e": -0.17, "atoms'_Hirshfeld_moments_muB": [0.0], "moment_of_the_cell_muB": 0.0, "work_function_eV": 4.24}}, "free_atom's_unpaired_electrons": {"PBEsol": 6.0, "r²SCAN+rVV10": 6.0, "RPBE": 6.0}, "bulk_metal_cohesive_energy_eV": {"PBEsol": 9.14, "r²SCAN+rVV10": 8.35, "RPBE": 7.65}, "clean_slab_in_PBEsol": {"work_function_eV": 4.78}, "other_runs": "Those of the lone adatom, the clean slab and the other references are in this pair's record of two atoms, and each smaller cluster's in its own.", "notes_on_the_results": {"doubts": ["The program questioned the state or energy of the lone adatom in r²SCAN+rVV10 (unconfirmed_state) and the clean slab in r²SCAN+rVV10 (lower_energy_magnetic_state).", "The clean slab is magnetic in r²SCAN+rVV10, which may be an artefact, and the energies there include whatever of that magnetism the metal quenches."]}, "run_times": ["relaxations with a learned potential, and not DFT, 5 runs (68 atoms): 1 to 13 s each on one shared H100.", "search for a cluster's structures on the learned potential PET-MAD-S v1.6.0 (68 atoms): 421 s on 8 vCPUs (AMD EPYC).", "search for a cluster's structures on the learned potential PET-OMat-S v1.0.0 (68 atoms): 380 s on 8 vCPUs (AMD EPYC).", "PBEsol points of a first look at a cluster, in the DFT code, 8 runs (68 atoms): 88 to 343 s each on 8 vCPUs (AMD EPYC, AMD EPYC 9755, Intel Xeon).", "PBEsol points of a first look at a cluster (first steps chosen on PET-MAD-S v1.6.0, corrected to them), in the DFT code, 5 runs (68 atoms): 110 to 283 s each on 8 vCPUs (AMD EPYC, AMD EPYC 9755, Intel Xeon).", "PBEsol points of a first look at a cluster (first steps chosen on PET-OMat-S v1.0.0, corrected to them), in the DFT code (68 atoms): 131 s on 8 vCPUs (AMD EPYC).", "PBEsol points that relax a cluster (first steps chosen on PET-MAD-S v1.6.0, corrected to them), in the DFT code, 2 runs (68 atoms): 155 to 206 s each on 8 vCPUs (Intel Xeon).", "PBEsol points that relax a cluster, in the DFT code, 2 runs (68 atoms): 158 to 294 s each on 8 vCPUs (AMD EPYC, Intel Xeon).", "PBEsol points that relax a cluster, with the search for lower states (first steps chosen on PET-MAD-S v1.6.0, corrected to them), in the DFT code (68 atoms): 207 s on 16 vCPUs (AMD EPYC).", "PBEsol points that relax a cluster, with the search for lower states, in the DFT code, 2 runs (68 atoms): 177 to 640 s each on 16 vCPUs (AMD EPYC, Intel Xeon).", "r²SCAN+rVV10 points that relax a cluster, with the search for lower states (first steps chosen on PET-MAD-S v1.6.0, corrected to them), in the DFT code (68 atoms): 1,665 s on 16 vCPUs (Intel Xeon).", "RPBE points that relax a cluster, with the search for lower states (first steps chosen on PET-MAD-S v1.6.0, corrected to them), in the DFT code (68 atoms): 270 s on 16 vCPUs (AMD EPYC).", "PBEsol single points of a cluster lifted off its slab, with the search for lower states, in the DFT code, 2 runs (4 atoms): 111 to 167 s each on 8 vCPUs (Intel Xeon).", "r²SCAN+rVV10 points that relax a cluster, with the search for lower states, in the DFT code (68 atoms): 563 s on 16 vCPUs (AMD EPYC).", "RPBE points that relax a cluster, with the search for lower states, in the DFT code (68 atoms): 300 s on 16 vCPUs (AMD EPYC)."]}